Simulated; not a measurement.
{"material": "I4₁md TaP(001) on R-3 MgPdF₆(11-20)", "family": "metals on semiconductors and insulators", "design": {"substrate": "MgPdF6", "film": "TaP", "fit": 1}, "method": "One abrupt interface between two stoichiometric slabs in vacuum, at 0 K, with the film strained to the substrate. The bulk runs that line the slabs up are on that build too, but HSE06's edges are from an earlier one, and keep the places that they have there against the middle of r²SCAN+rVV10's gap. Indices are on the axes of each space group's standard setting. Each crystal was relaxed beforehand in r²SCAN+rVV10 in VASP. The learned potential PET-MAD ranked its faces and endings, and with D3 chose the arrangement, and but for magnetic metals and some other magnets set the film's thinning and inner displacements and each slab's far face, which DFT holds as they are. On earlier builds of our DFT code (PAW, 480 eV, dipole correction), r²SCAN+rVV10 first relaxed up to 6 Å on each side of the interface, and the same atoms of each slab alone, for up to three pairs of endings. The reported pair is the one that then had the highest work of separation less the cost of its two cuts, which is the potential's less what the bare slabs gain in DFT. The (001) of TaP is cut with its metal outermost. Wherever its bare slab's outer plane isn't yet wholly of P, the method starts that slab again with its outer bilayer slid and turned over, so that each Ta lies over an atom of P in the next bilayer, and each P over one of Ta. The film is then joined to the substrate again. PET-MAD, with D3, tries 48 placings of the two relaxed slabs as rigid bodies, and r²SCAN+rVV10 relaxes the best. That cell ends 2.40 J/m² above the first, so the first is reported. In the reported joined cell, TaP's outer plane is still wholly of Ta. The other bare slab is the search's own, and may not be its lowest. Band edges are those of the unstrained bulk crystals in HSE06, plus any spin–orbit shift, lined up by the atoms' potentials in each slab's middle, and followed to the interface along any field there. The spin–orbit shifts of MgPdF₆ are from r²SCAN in VASP.", "check_against_measurements": {"summary": "The barriers were compared with published measurements on 249 pairs, whatever face was measured and with a pair's two barriers related by its measured gap, and were 0.45 eV off for electrons and 0.53 for holes (root mean square), with the largest misses on wide gaps. Their differences between two substrates under one metal beat predicting none, though for electrons only narrowly without the gaps of over 5 eV, but those between two metals on one substrate didn't: they were 0.44 eV off against 0.38, though 70% of those measured at 0.2 eV or more had the right sign. The works were compared with those of 62 pairs, mostly from liquid drops on ceramics or glass and then raised by 28% (the median by which the solid metals' calculated surface energies exceed their liquids' measured surface tensions), and were 0.76 J/m² too high on average, most of all on nitrides, SiC and diamond, and their differences were worse than predicting none (1.04 against 0.54 J/m²). The dipole is unchecked. Where two metals' barriers were calculated to differ by 0.65 eV or more, the measured difference was typically a third of that, so a ranking of metals is the calculation's, and may not hold in real contacts. The 25 electron barriers that were calculated at 0.6 eV or less, with 1.5 eV or more for holes, were 0.5 eV too low on average. About a fifth of the library was added after this comparison: most of its magnets, ordered alloys and semimetals, every crystal of over 24 atoms, and those with Pr, Nd or a noble gas. Eleven electron barriers with those metals, seven of them Cr's, were then 0.77 eV off, or 0.43 without Cr on BN, which was 2.2 eV too low. Three more were stopped unfinished.", "properties": {"electron barrier": {"bar": "missed, with an error in a change of substrate of 0.63 eV, against a bar of 0.40 and 1.31 for predicting no change", "least_change_taken_as_resolved": "0.65 eV"}, "hole barrier": {"bar": "missed, with an error in a change of substrate of 0.80 eV, against a bar of 0.40 and 1.71 for predicting no change", "least_change_taken_as_resolved": "0.8 eV"}}, "failed": {"a barrier's change between two metals on one substrate": "an error of 0.44 eV, against a bar of 0.40 and 0.38 for predicting no change", "work of separation": "an error in a change of 1.04 J/m², against a bar of 0.45 and 0.54 for predicting no change"}}, "known_limit": "Against measurements of liquid metals on crystals with a gap, this method's works of separation did worse than predicting no change. They are those of ideal, clean faces, and can be many times the measured ones, above all on diamond, SiC and nitrides. Our DFT code often warns that a k-mesh, which is shifted off Γ, lacks the crystal's symmetry. For 107 bulk crystals with that warning, the HSE06 gaps were within 0.1 eV of VASP's. Its effect on the slabs is untested.", "warnings": ["Nothing tests how far the two crystals would react in time, or whether this interface could be grown. Other faces, endings or oxygen contents can give very different values."], "caution": "Some of these results are doubtful; see the notes after them.", "substrate": {"formula": "MgPdF6", "space_group": "R-3", "lattice_lengths_A": [4.859, 4.859, 13.521], "face": "(11-20)", "cells_in_the_ending": 1, "outer_planes_before_relaxing": "F, F₂ at 0.8 Å, MgPd at 1.6 Å, F₃ at 2.4 Å (the cut goes through a plane of F₃, and leaves it partly filled, with F)", "on_the_relaxed_bare_face": "each element's outermost atom lies at a depth of 0.0 Å for F, 1.5 Å for Pd and 1.9 Å for Mg", "hse06_gap_eV": 4.24, "r2scan_rvv10_gap_without_spin_orbit_coupling_eV": 2.47, "spin_orbit_coupling_included": true, "bare_ionisation_energy_eV": 11.26, "bare_electron_affinity_eV": 7.02}, "film": {"formula": "TaP", "space_group": "I4_1md", "lattice_lengths_A": [3.318, 3.318, 11.35], "face": "(001)", "cells_in_the_ending": 1, "outer_planes_before_relaxing": "Ta, P at 0.9 Å, Ta at 2.8 Å", "on_the_relaxed_bare_face": "each element's outermost atom lies at a depth of 0.0 Å for P and 0.9 Å for Ta", "note": "The lattice lengths are the unstrained crystal's, and the bare levels the strained film's.", "bare_work_function_eV": 4.43}, "fit": "7 cells of TaP(001) on 2 of MgPdF₆(11-20), with [1-20] along [2-201], in 75.9 Å² and 198 atoms; the film is strained by +1.6% and −3.1% in the plane and +1.0% along its normal", "values": {"electron_barrier_eV": 0.87, "hole_barrier_eV": 3.37, "work_of_separation_J_per_m2": 4.46, "shortest_distance_across_A": 1.89, "interface_dipole_eV": -3.45}, "standard_errors": {}, "definitions": {"electron_barrier_eV": "The substrate's conduction edge less the Fermi level.", "hole_barrier_eV": "The Fermi level less the substrate's valence edge.", "work_of_separation_J_per_m2": "The energy to part the interface into two relaxed slabs, with the film still strained.", "shortest_distance_across_A": "The shortest distance between an atom of the substrate and one of the film.", "interface_dipole_eV": "How far joining raises the film's levels against the substrate's, from where a common vacuum level puts them."}, "search": ["the learned potential PET-MAD, with D3's dispersion, relaxed 32 placings, and has a work of separation of 5.82 J/m² for this one, against its own bare slabs", "MgPdF₆ ends, before relaxing and in one cell of its face, in F, F₂ at 0.8 Å, MgPd at 1.6 Å, F₃ at 2.4 Å (the cut goes through a plane of F₃, and leaves it partly filled, with F)", "TaP ends, before relaxing and in one cell of its face, in Ta, P at 0.9 Å, Ta at 2.8 Å"], "other_endings": [], "bonding": "shortest distance across 1.89 Å (Ta–F, the film's atom first); contacts within 1.17 times their covalent radii and 0.7 Å of both atoms' shortest: Ta–F 19.8 per nm² at 1.89–2.31 Å, P–Pd 1.3 per nm² at 2.53 Å, Ta–Pd 1.3 per nm² at 2.60 Å", "structure": {"cell_A": [[0.861, 7.145, 0.0], [-10.617, 0.0, 0.0], [0.0, 0.0, 48.0]], "symbols": "F F F Mg Pd F F F F F F Mg Pd F F F F F F Mg Pd F F F F F F Mg Pd F F F F F F Mg Pd F F F F F F Mg Pd F F F F F F Mg Pd F F F F F F Mg Pd F F F F F F Mg Pd F F F F F F Mg Pd F F F F F F Mg Pd F F F F F F Mg Pd F F F F F F Mg Pd F F F F F F Mg Pd F F F F F F Mg Pd F F F F F F Mg Pd F F F P Ta P Ta P Ta P Ta P Ta P Ta P Ta P Ta P Ta P Ta P Ta P Ta P Ta P Ta P Ta P Ta P Ta P Ta P Ta P Ta P Ta P Ta P Ta P Ta P Ta P Ta P Ta P Ta P Ta P Ta P Ta P Ta P Ta P Ta P Ta", "substrate_atoms": 128, "positions_from_the_learned_potential_A": [[-1.63, 0.38, 7.03], [-4.2, 0.43, 7.66], [-1.94, 5.28, 7.97], [-2.34, 3.75, 9.01], [-1.77, 7.14, 8.55], [-2.44, 1.85, 9.09], [-0.14, 6.64, 9.52], [-4.1, 4.13, 9.55], [-2.78, 6.65, 10.16], [-1.27, 4.17, 10.5], [0.12, 1.87, 10.42], [-4.44, 7.14, 11.11], [-4.9, 3.58, 11.22], [-4.61, 5.33, 11.94], [-3.21, 3.03, 11.92], [-1.68, 0.55, 12.05], [-0.48, 3.01, 12.8], [-4.29, 0.54, 12.75], [-2.0, 5.39, 12.86], [-2.22, 3.57, 13.6], [-1.79, 7.14, 13.6], [-2.43, 1.75, 14.34], [-0.15, 6.61, 14.42], [-3.91, 4.12, 14.48], [-2.77, 6.6, 15.16], [-1.22, 4.11, 15.21], [0.21, 1.82, 15.3], [-4.45, 7.14, 16.03], [-4.88, 3.57, 16.03], [-4.66, 5.33, 16.77], [-3.23, 3.04, 16.85], [-1.68, 0.55, 16.91], [-0.54, 3.02, 17.59], [-4.3, 0.53, 17.64], [-2.02, 5.39, 17.73], [-2.22, 3.57, 18.46], [-1.79, 7.14, 18.46], [-2.43, 1.75, 19.2], [-0.15, 6.61, 19.28], [-3.91, 4.12, 19.34], [-2.77, 6.6, 20.02], [-1.22, 4.11, 20.07], [0.21, 1.82, 20.16], [-4.45, 7.14, 20.89], [-4.88, 3.57, 20.89], [-4.67, 5.33, 21.67], [-3.24, 3.08, 21.8], [-1.68, 0.61, 21.8], [-0.5, 3.05, 22.51], [-4.36, 0.62, 22.54], [-2.05, 5.5, 22.68], [-2.16, 3.65, 23.36], [-2.7, 0.13, 23.34], [-2.48, 1.86, 24.14], [-0.19, 6.86, 24.21], [-3.78, 3.97, 24.5], [-2.92, 6.84, 24.89], [-0.91, 4.21, 24.9], [-7.11, 6.49, 26.87], [-4.25, 5.51, 25.44], [-5.29, 2.33, 24.65], [-2.79, 5.17, 26.84], [-2.65, 2.82, 27.19], [-1.57, 0.58, 26.8], [-6.94, 0.38, 7.03], [-9.51, 0.43, 7.66], [-7.25, 5.28, 7.97], [-7.65, 3.75, 9.01], [-7.08, 7.14, 8.55], [-7.75, 1.85, 9.09], [-5.45, 6.64, 9.52], [-9.41, 4.13, 9.55], [-8.09, 6.65, 10.16], [-6.58, 4.17, 10.5], [-5.19, 1.87, 10.42], [-9.75, 7.14, 11.11], [0.4, 3.58, 11.22], [-9.92, 5.33, 11.94], [-8.52, 3.03, 11.92], [-6.98, 0.55, 12.05], [-5.79, 3.01, 12.8], [-9.6, 0.54, 12.75], [-7.31, 5.39, 12.86], [-7.53, 3.57, 13.6], [-7.1, 7.14, 13.6], [-7.74, 1.75, 14.34], [-5.46, 6.61, 14.42], [-9.21, 4.12, 14.48], [-8.07, 6.6, 15.16], [-6.52, 4.11, 15.21], [-5.1, 1.82, 15.3], [-9.76, 7.14, 16.03], [-10.19, 3.57, 16.03], [-9.96, 5.33, 16.77], [-8.54, 3.04, 16.85], [-6.99, 0.55, 16.91], [-5.85, 3.02, 17.59], [-9.61, 0.53, 17.64], [-7.32, 5.39, 17.73], [-7.53, 3.57, 18.46], [-7.1, 7.14, 18.46], [-7.74, 1.75, 19.2], [-5.46, 6.61, 19.28], [-9.21, 4.12, 19.34], [-8.07, 6.6, 20.02], [-6.52, 4.11, 20.07], [-5.1, 1.82, 20.16], [-9.76, 7.14, 20.89], [-10.19, 3.57, 20.89], [0.62, 5.33, 21.75], [-8.55, 2.92, 21.68], [-6.93, 0.46, 21.9], [-5.76, 3.05, 22.63], [-9.52, 0.55, 22.5], [-7.48, 5.2, 22.63], [-7.62, 3.36, 23.24], [-7.12, 6.98, 23.37], [-7.29, 1.57, 24.2], [-5.61, 6.19, 24.32], [-8.81, 3.76, 24.65], [-8.35, 6.47, 24.78], [-5.54, 4.35, 26.73], [-4.51, 6.82, 26.85], [-9.92, 5.26, 24.68], [-0.05, 3.0, 26.85], [-9.88, 5.63, 26.67], [-7.71, 2.89, 27.22], [-5.23, 1.98, 27.17], [-7.03, 1.38, 40.97], [-6.02, 3.42, 40.02], [-7.6, 2.91, 38.09], [-5.45, 1.89, 37.11], [-6.03, 3.42, 35.23], [-7.04, 1.38, 34.26], [-5.46, 1.89, 32.38], [-7.61, 2.92, 31.43], [-6.96, 1.37, 29.59], [-7.17, 6.52, 28.71], [-10.19, 0.35, 40.97], [-9.18, 2.39, 40.02], [-0.14, 1.89, 38.09], [-8.61, 0.87, 37.11], [-9.19, 2.4, 35.23], [-10.19, 0.36, 34.26], [-8.61, 0.87, 32.36], [-0.15, 1.88, 31.41], [-10.22, 0.35, 29.45], [0.31, 5.38, 28.55], [-1.87, 6.48, 40.97], [-1.72, 1.37, 40.02], [-3.3, 0.87, 38.09], [-0.29, 6.99, 37.11], [-1.73, 1.38, 35.23], [-1.87, 6.48, 34.26], [-0.29, 7.0, 32.37], [-3.29, 0.85, 31.43], [-1.84, 6.5, 29.46], [-2.86, 4.4, 28.63], [-5.02, 5.46, 40.97], [-4.87, 0.35, 40.02], [-5.6, 6.99, 38.09], [-3.44, 5.97, 37.11], [-4.88, 0.36, 35.23], [-5.03, 5.46, 34.26], [-3.44, 5.97, 32.38], [-5.57, 6.99, 31.43], [-5.0, 5.44, 29.52], [-5.98, 3.43, 28.46], [-8.18, 4.44, 40.97], [-7.17, 6.48, 40.02], [-8.75, 5.97, 38.09], [-6.6, 4.95, 37.11], [-7.18, 6.48, 35.23], [-8.18, 4.44, 34.26], [-6.62, 4.97, 32.37], [-8.78, 5.98, 31.41], [-8.18, 4.48, 29.54], [-9.11, 2.41, 28.67], [-0.72, 3.42, 40.97], [0.29, 5.46, 40.02], [-1.29, 4.95, 38.09], [-9.76, 3.93, 37.11], [0.28, 5.46, 35.23], [-0.72, 3.42, 34.26], [-9.77, 3.93, 32.37], [-1.31, 4.97, 31.43], [-0.71, 3.44, 29.56], [-1.76, 1.44, 28.49], [-3.87, 2.4, 40.97], [-2.87, 4.44, 40.02], [-4.45, 3.93, 38.09], [-2.3, 2.91, 37.11], [-2.87, 4.44, 35.23], [-3.88, 2.4, 34.26], [-2.3, 2.91, 32.37], [-4.47, 3.95, 31.45], [-3.9, 2.42, 29.63], [-4.88, 0.4, 28.62]], "relaxed_positions_A": [[-1.63, 0.38, 7.03], [-4.2, 0.43, 7.66], [-1.94, 5.28, 7.97], [-2.34, 3.75, 9.01], [-1.77, 7.14, 8.55], [-2.44, 1.85, 9.09], [-0.14, 6.64, 9.52], [-4.1, 4.13, 9.55], [-2.78, 6.65, 10.16], [-1.27, 4.17, 10.5], [0.12, 1.87, 10.42], [-4.44, 7.14, 11.11], [-4.9, 3.58, 11.22], [-4.61, 5.33, 11.94], [-3.21, 3.03, 11.92], [-1.68, 0.55, 12.05], [-0.48, 3.01, 12.8], [-4.29, 0.54, 12.75], [-2.0, 5.39, 12.86], [-2.22, 3.57, 13.6], [-1.79, 7.14, 13.6], [-2.43, 1.75, 14.34], [-0.15, 6.61, 14.42], [-3.91, 4.12, 14.48], [-2.77, 6.6, 15.16], [-1.22, 4.11, 15.21], [0.21, 1.82, 15.3], [-4.45, 7.14, 16.03], [-4.88, 3.57, 16.03], [-4.66, 5.33, 16.77], [-3.23, 3.04, 16.85], [-1.68, 0.55, 16.91], [-0.54, 3.02, 17.59], [-4.3, 0.53, 17.64], [-2.02, 5.39, 17.73], [-2.22, 3.57, 18.46], [-1.79, 7.14, 18.46], [-2.43, 1.75, 19.2], [-0.15, 6.61, 19.28], [-3.91, 4.12, 19.34], [-2.77, 6.6, 20.02], [-1.22, 4.11, 20.07], [0.21, 1.82, 20.16], [-4.45, 7.14, 20.89], [-4.88, 3.57, 20.89], [-4.65, 5.32, 21.64], [-3.24, 3.08, 21.8], [-1.7, 0.61, 21.75], [-0.42, 3.04, 22.6], [-4.44, 0.64, 22.54], [-2.09, 5.47, 22.66], [-2.16, 3.66, 23.4], [-2.77, 0.14, 23.32], [-2.53, 1.89, 24.11], [-0.22, 6.89, 24.11], [-3.85, 4.01, 24.45], [-3.08, 6.87, 24.9], [-0.95, 4.29, 24.9], [-7.77, 7.63, 27.01], [-4.44, 5.59, 25.37], [-5.6, 2.88, 24.41], [-3.17, 5.5, 26.94], [-2.68, 2.68, 26.93], [-1.6, 0.29, 26.63], [-6.94, 0.38, 7.03], [-9.51, 0.43, 7.66], [-7.25, 5.28, 7.97], [-7.65, 3.75, 9.01], [-7.08, 7.14, 8.55], [-7.75, 1.85, 9.09], [-5.45, 6.64, 9.52], [-9.41, 4.13, 9.55], [-8.09, 6.65, 10.16], [-6.58, 4.17, 10.5], [-5.19, 1.87, 10.42], [-9.75, 7.14, 11.11], [0.4, 3.58, 11.22], [-9.92, 5.33, 11.94], [-8.52, 3.03, 11.92], [-6.98, 0.55, 12.05], [-5.79, 3.01, 12.8], [-9.6, 0.54, 12.75], [-7.31, 5.39, 12.86], [-7.53, 3.57, 13.6], [-7.1, 7.14, 13.6], [-7.74, 1.75, 14.34], [-5.46, 6.61, 14.42], [-9.21, 4.12, 14.48], [-8.07, 6.6, 15.16], [-6.52, 4.11, 15.21], [-5.1, 1.82, 15.3], [-9.76, 7.14, 16.03], [-10.19, 3.57, 16.03], [-9.96, 5.33, 16.77], [-8.54, 3.04, 16.85], [-6.99, 0.55, 16.91], [-5.85, 3.02, 17.59], [-9.61, 0.53, 17.64], [-7.32, 5.39, 17.73], [-7.53, 3.57, 18.46], [-7.1, 7.14, 18.46], [-7.74, 1.75, 19.2], [-5.46, 6.61, 19.28], [-9.21, 4.12, 19.34], [-8.07, 6.6, 20.02], [-6.52, 4.11, 20.07], [-5.1, 1.82, 20.16], [-9.76, 7.14, 20.89], [-10.19, 3.57, 20.89], [0.69, 5.34, 21.73], [-8.6, 2.99, 21.77], [-6.99, 0.34, 21.76], [-5.93, 3.04, 22.42], [-9.61, 0.66, 22.51], [-8.74, 3.97, 24.23], [-9.08, 2.25, 23.64], [-7.19, 6.77, 23.22], [-7.22, 1.76, 24.34], [-5.75, 5.78, 24.08], [-10.1, 1.9, 25.24], [-8.28, 6.39, 24.76], [-5.49, 4.06, 26.49], [-5.45, 6.57, 26.96], [-9.9, 5.34, 24.58], [-0.22, 3.02, 26.81], [-9.72, 5.45, 26.54], [-7.49, 2.7, 27.02], [-5.07, 1.57, 26.95], [-6.88, 1.08, 40.83], [-5.87, 3.12, 39.88], [-7.45, 2.62, 37.95], [-5.3, 1.6, 36.97], [-5.88, 3.13, 35.09], [-6.88, 1.09, 34.12], [-5.3, 1.59, 32.24], [-7.45, 2.62, 31.24], [-6.82, 1.06, 29.43], [-7.07, 6.29, 28.37], [-10.03, 0.06, 40.83], [-9.02, 2.1, 39.88], [0.01, 1.6, 37.95], [-8.46, 0.58, 36.97], [-9.03, 2.11, 35.09], [-10.04, 0.07, 34.12], [-8.46, 0.59, 32.22], [-0.01, 1.62, 31.25], [-10.08, 0.11, 29.35], [0.54, 5.16, 28.44], [-1.71, 6.19, 40.83], [-1.56, 1.08, 39.88], [-3.15, 0.58, 37.95], [-0.13, 6.7, 36.97], [-1.57, 1.09, 35.09], [-1.72, 6.19, 34.12], [-0.13, 6.7, 32.23], [-3.14, 0.56, 31.28], [-1.67, 6.18, 29.33], [-2.78, 4.08, 28.46], [-4.87, 5.17, 40.83], [-4.72, 0.06, 39.88], [-5.44, 6.7, 37.95], [-3.29, 5.68, 36.97], [-4.73, 0.07, 35.09], [-4.87, 5.17, 34.12], [-3.28, 5.67, 32.24], [-5.44, 6.68, 31.26], [-4.89, 5.13, 29.36], [-5.79, 3.08, 28.27], [-8.02, 4.15, 40.83], [-7.02, 6.19, 39.88], [-8.6, 5.68, 37.95], [-6.45, 4.66, 36.97], [-7.02, 6.19, 35.09], [-8.03, 4.15, 34.12], [-6.46, 4.66, 32.24], [-8.6, 5.69, 31.25], [-7.98, 4.2, 29.35], [-8.96, 2.11, 28.36], [-0.56, 3.13, 40.83], [0.45, 5.17, 39.88], [-1.14, 4.66, 37.95], [-9.6, 3.64, 36.97], [0.44, 5.17, 35.09], [-0.57, 3.13, 34.12], [-9.6, 3.65, 32.22], [-1.13, 4.65, 31.24], [-0.54, 3.14, 29.33], [-1.74, 1.17, 28.29], [-3.72, 2.1, 40.83], [-2.71, 4.14, 39.88], [-4.29, 3.64, 37.95], [-2.14, 2.62, 36.97], [-2.72, 4.15, 35.09], [-3.73, 2.11, 34.12], [-2.15, 2.62, 32.23], [-4.31, 3.64, 31.28], [-3.78, 2.09, 29.44], [-4.68, 0.04, 28.37]], "largest_force_eV_per_A": 0.056}, "notes_on_the_results": {"warnings": ["Alone, the slab of MgPdF₆ has states deep in its gap, as a face that isn't fully reconstructed does. Its bare levels, the dipole and the work may therefore be far from a real surface's, and so may the line-up where the crystals hardly bond.", "TaP has few states at its Fermi level, which its faces, strain or doping can therefore move, and it's calculated without spin–orbit coupling.", "The joined cell has rearranged, moving an atom of F in MgPdF₆ by 3.3 Å, and another search could end elsewhere.", "The crystals have begun to react or mix, and the values include that. These atoms have lost at least half of their shortest bonds to their own crystal, and are bonded to the other: 1 F of MgPdF₆ (from Mg to Ta), 6 F of MgPdF₆ (from Pd to Ta) and 1 Pd of MgPdF₆ (from F to P).", "Alone, the slab of TaP has rearranged, moving an atom of Ta by 2.0 Å. Its bare levels are that slab's, and the work is measured against it.", "The new slab is one more start, and not a search of the face's reconstructions, and the second joined cell is one more placing. A lower joined cell would have a higher work, and could have another line-up and dipole. The comparison with measurements had each search's own bare slabs and joined cell, so it doesn't test a work that is found this way."]}, "run_times": ["structure search with the learned potential PET-MAD and D3 (198 atoms): 551 s on 16 vCPUs (Intel Xeon).", "r²SCAN+rVV10 potentials and edges of a bulk crystal in our DFT code (8 atoms): 14 s on 16 vCPUs (Intel Xeon).", "HSE06 band edges of a bulk crystal in our DFT code (8 atoms): 21 s on 16 vCPUs (Intel Xeon).", "r²SCAN+rVV10 relaxation of a slab in our DFT code, 4 runs (70 to 198 atoms): 108 to 2,898 s each on 16 vCPUs (Intel Xeon).", "r²SCAN+rVV10 single point of a slab in our DFT code (198 atoms): 764 s on 60 vCPUs (Intel Xeon).", "r²SCAN+rVV10 single point of a slab in our DFT code, 2 runs (70 to 128 atoms): 134 to 315 s each on 16 vCPUs (Intel Xeon).", "r²SCAN+rVV10 single point of a slab in our DFT code, 2 runs (198 atoms): 657 to 670 s each on 60 vCPUs (AMD EPYC).", "r²SCAN+rVV10 single point of a slab in our DFT code (128 atoms): 175 s on 32 vCPUs (Intel Xeon).", "r²SCAN+rVV10 single point of a slab in our DFT code, 2 runs (70 atoms): 135 to 250 s each on 16 vCPUs (AMD EPYC).", "potentials and band edges of a bulk crystal in our DFT code, in r²SCAN+rVV10 (8 atoms): 10 s on 16 vCPUs (Intel Xeon).", "r²SCAN+rVV10 relaxation of a slab in our DFT code (70 atoms): 144 s on 8 vCPUs (AMD EPYC).", "search of a film's placings with the learned potential PET-MAD and D3 (198 atoms): 68 s on 16 vCPUs (Intel Xeon).", "r²SCAN+rVV10 relaxation of a slab in our DFT code, 2 runs (198 atoms): 1,740 to 3,869 s each on 16 vCPUs (AMD EPYC, Intel Xeon).", "HSE06 band edges of MgPdF₆, at listed points and over the zone, in our DFT code (8 atoms): 15 s on 16 vCPUs (AMD EPYC)."]}